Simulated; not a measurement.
{"material": "Ia-3 Tm₂O₃(110) on R-3c LaAlO₃(11-20)", "family": "junctions of semiconductors and insulators", "design": {"substrate": "LaAlO3", "film": "Tm2O3", "fit": 1}, "method": "One abrupt interface between two stoichiometric slabs in vacuum, at 0 K, with the film strained to the substrate. Indices are on the axes of each space group's standard setting. Each crystal was relaxed beforehand in r²SCAN+rVV10 in VASP. The learned potential PET-MAD ranked its faces and endings, and with D3 chose the arrangement, and but for magnetic metals and some other magnets set the film's thinning and inner displacements and each slab's far face, which DFT holds as they are. r²SCAN+rVV10 in our DFT code (PAW, 480 eV, dipole correction) relaxed up to 6 Å on each side of the interface, and the same atoms of each slab alone, for up to three pairs of endings. The values are those of the pair with the highest work of separation less the cost of its two cuts, which is the potential's less what the bare slabs gain in DFT. Band edges are those of the unstrained bulk crystals in HSE06, plus any spin–orbit shift from r²SCAN in VASP, lined up by the atoms' potentials in each slab's middle, and followed to the interface along any field there.", "check_against_measurements": {"summary": "The valence offsets were compared with published measurements on 103 pairs, whatever face was measured, and the conduction offsets on 40, many of them derived from measured gaps. They were 0.91 and 0.93 eV off (root mean square). Half of the valence offsets were within 0.38 eV, but 19 missed by over 1 eV, and the worst by 3.9 eV. Sorted afterwards, those with a face that is said to be made neutral by a partly filled plane, or with a warning of a field, did no better than predicting no change, and those with a gap of over 6 eV were about 1.2 eV off. The work and the dipole are unchecked. About a fifth of the library was added after this comparison: most of its magnets, ordered alloys and semimetals, every crystal of over 24 atoms, and those with Pr, Nd or a noble gas.", "properties": {"valence offset": {"bar": "missed, with a mean error in a change of 0.92 eV, against a bar of 0.35 and 1.76 for predicting no change", "least_change_taken_as_resolved": "0.95 eV"}, "conduction offset": {"bar": "missed, with a mean error in a change of 0.70 eV, against a bar of 0.35 and 1.42 for predicting no change", "least_change_taken_as_resolved": "0.95 eV"}}}, "known_limit": "Where our DFT code holds a lanthanide's 4f shell in the core, it uses pslibrary's PAW files with an added f projector. That projector was set by agreement with VASP, so a repeat in VASP isn't wholly independent.", "warnings": ["The 4f electrons of Tm are held in the core, as for a trivalent atom, by pslibrary's PAW files with an added f projector that was set by agreement with VASP.", "Only those faces of Tm₂O₃ that have small cells were tried, so it may have one of lower energy.", "Nothing tests how far the two crystals would react in time, or whether this interface could be grown. Other faces, endings or oxygen contents can give very different values."], "caution": "Some of these results are doubtful; see the notes after them.", "substrate": {"formula": "LaAlO3", "space_group": "R-3c", "lattice_lengths_A": [5.35, 5.35, 13.066], "face": "(11-20)", "cells_in_the_ending": 1, "outer_planes_before_relaxing": "O₂, La₂Al₂O at 1.4 Å, O at 1.6 Å, O₄ at 2.8 Å (the cut goes through a plane of O₄, and leaves it partly filled, with O₂)", "on_the_relaxed_bare_face": "each element's outermost atom lies at a depth of 0.0 Å for O, 0.9 Å for La and 1.1 Å for Al", "hse06_gap_eV": 5.24, "r2scan_rvv10_gap_without_spin_orbit_coupling_eV": 4.34, "spin_orbit_coupling_included": true, "bare_ionisation_energy_eV": 7.44, "bare_electron_affinity_eV": 2.19}, "film": {"formula": "Tm2O3", "space_group": "Ia-3", "lattice_lengths_A": [10.362, 10.362, 10.362], "face": "(110)", "cells_in_the_ending": 1, "outer_planes_before_relaxing": "Tm₃O₃, TmO₃ at 0.4 Å, TmO₃ at 1.9 Å, Tm₃O₂ at 2.2 Å", "on_the_relaxed_bare_face": "each element's outermost atom lies at a depth of 0.0 Å for O and 0.1 Å for Tm", "note": "The lattice lengths are the unstrained crystal's, and the bare levels the strained film's.", "hse06_gap_eV": 5.64, "r2scan_rvv10_gap_without_spin_orbit_coupling_eV": 4.57, "spin_orbit_coupling_included": true, "bare_ionisation_energy_eV": 6.09, "bare_electron_affinity_eV": 0.44}, "fit": "1 cell of Tm₂O₃(110) on 2 of LaAlO₃(11-20), with [1-11] along [1-102], in 80.7 Å² and 240 atoms; the film is strained by +3.2% and +3.0% in the plane and −2.8% along its normal", "values": {"valence_offset_eV": 0.51, "conduction_offset_eV": 0.91, "work_of_separation_J_per_m2": 2.44, "shortest_distance_across_A": 1.88, "interface_dipole_eV": -0.84, "alignment": "staggered (type II), with the lower conduction edge in LaAlO₃ and the higher valence edge in Tm₂O₃"}, "standard_errors": {}, "definitions": {"valence_offset_eV": "The film's valence edge less the substrate's.", "conduction_offset_eV": "The film's conduction edge less the substrate's.", "work_of_separation_J_per_m2": "The energy to part the interface into two relaxed slabs, with the film still strained.", "shortest_distance_across_A": "The shortest distance between an atom of the substrate and one of the film.", "interface_dipole_eV": "How far joining raises the film's levels against the substrate's, from where a common vacuum level puts them."}, "search": ["the learned potential PET-MAD, with D3's dispersion, relaxed 64 placings of 6 pairs of endings, and has a work of separation of 2.42 J/m² for this one", "LaAlO₃ ends, before relaxing and in one cell of its face, in O₂, La₂Al₂O at 1.4 Å, O at 1.6 Å, O₄ at 2.8 Å (the cut goes through a plane of O₄, and leaves it partly filled, with O₂)", "Tm₂O₃ ends, before relaxing and in one cell of its face, in Tm₃O₃, TmO₃ at 0.4 Å, TmO₃ at 1.9 Å, Tm₃O₂ at 2.2 Å", "the potential has no spin, and was given Y in place of Tm"], "other_endings": ["in the same DFT with LaAlO₃ ending in O₂, La₂Al₂O at 1.2 Å, O at 1.4 Å, O₄ at 2.6 Å (the cut goes through a plane of O₄, and leaves it partly filled, with O₂), which ranks 0.62 J/m² behind: valence offset −0.14 eV, conduction offset +0.27 eV, dipole −1.59 eV and work of separation 1.67 J/m², with a bare ionisation energy of 7.54 eV for LaAlO₃ and Tm–O nearest across (its joined cell's furthest atom, of La, moved 0.65 Å)", "in the same DFT with Tm₂O₃ ending in TmO₃, Tm₃O₂ at 0.4 Å, O at 0.6 Å, Tm₃O₃ at 2.0 Å, which ranks 0.66 J/m² behind: valence offset +0.34 eV, conduction offset +0.74 eV, dipole −0.82 eV and work of separation 1.79 J/m², with a bare ionisation energy of 6.27 eV for Tm₂O₃ and Tm–O nearest across (its joined cell's furthest atom, of La, moved 0.59 Å)"], "bonding": "shortest distance across 1.88 Å (O–Al, the film's atom first); contacts within 1.17 times their covalent radii and 0.7 Å of both atoms' shortest: O–Al 5.0 per nm² at 1.88–2.15 Å, Tm–O 16.1 per nm² at 2.22–2.97 Å, O–La 6.2 per nm² at 2.45–2.82 Å", "structure": {"cell_A": [[5.319, 7.558, 0.0], [-5.36, 7.558, 0.0], [0.0, 0.0, 50.4]], "symbols": "O O O La La Al Al O O O O O O La La Al Al O O O O O O La La Al Al O O O O O O La La Al Al O O O O O O La La Al Al O O O O O O La La Al Al O O O O O O La La Al Al O O O O O O La La Al Al O O O O O O La La Al Al O O O O O O La La Al Al O O O O O O La La Al Al O O O O O O La La Al Al O O O O O O La La Al Al O O O O O O La La Al Al O O O O Tm O O Tm Tm O O Tm O Tm O O O Tm Tm O O O Tm O Tm O O Tm Tm O O Tm O Tm O O O Tm Tm O O O Tm O Tm O O Tm Tm O O Tm O Tm O O O Tm Tm O O O Tm O Tm O O Tm Tm O O Tm O Tm O O O Tm Tm O O O Tm O Tm O O Tm Tm O O Tm O Tm O O O Tm Tm O O O Tm", "substrate_atoms": 140, "positions_from_the_learned_potential_A": [[-3.7, 7.58, 7.26], [1.63, 3.77, 7.3], [-0.2, 13.24, 8.1], [2.6, 5.68, 8.22], [-2.76, 9.45, 8.24], [-5.19, 7.53, 8.35], [0.12, 11.37, 8.37], [-0.13, 9.44, 8.27], [-1.45, 11.38, 9.45], [1.24, 7.45, 9.77], [3.96, 7.52, 9.53], [1.19, 3.87, 9.84], [-2.71, 9.45, 10.84], [-0.04, 9.44, 10.97], [-0.08, 13.25, 11.0], [-2.69, 11.33, 10.97], [2.64, 7.56, 10.97], [2.71, 5.67, 11.09], [-4.03, 7.65, 12.32], [-1.27, 11.23, 12.21], [1.44, 3.69, 12.43], [-1.36, 7.66, 12.32], [-0.04, 13.23, 13.49], [2.65, 5.67, 13.65], [-2.7, 9.45, 13.65], [5.32, 7.56, 13.65], [-0.03, 11.34, 13.65], [-0.03, 9.45, 13.8], [-1.44, 11.44, 14.91], [1.39, 7.45, 14.91], [4.06, 7.45, 15.06], [1.25, 3.89, 15.06], [-2.7, 9.45, 16.17], [-0.03, 9.45, 16.32], [-0.04, 13.23, 16.32], [2.66, 3.78, 16.32], [2.65, 7.56, 16.32], [2.65, 5.67, 16.47], [-4.1, 7.66, 17.58], [-1.29, 11.23, 17.58], [1.4, 3.67, 17.73], [-1.43, 7.66, 17.73], [-0.04, 13.23, 18.84], [2.65, 5.67, 18.99], [-2.7, 9.45, 18.99], [5.32, 7.56, 18.99], [-0.03, 11.34, 18.99], [-0.03, 9.45, 19.15], [-1.45, 11.42, 20.23], [1.42, 7.5, 20.22], [4.08, 7.46, 20.43], [1.26, 3.84, 20.38], [-2.64, 9.45, 21.62], [-0.01, 9.46, 21.62], [0.01, 13.25, 21.67], [2.66, 3.8, 21.63], [2.64, 7.53, 21.66], [2.61, 5.67, 21.74], [-4.18, 7.65, 22.85], [-1.27, 11.39, 22.86], [1.38, 3.72, 23.03], [-1.52, 7.51, 23.19], [0.12, 13.24, 24.35], [2.68, 5.62, 24.32], [-2.68, 9.53, 24.26], [-5.34, 7.57, 24.37], [0.01, 11.31, 24.23], [-0.15, 1.9, 24.32], [1.43, 7.54, 25.5], [1.27, 3.77, 25.67], [1.64, 7.58, 7.26], [1.61, 11.33, 7.3], [-0.18, 5.68, 8.1], [-2.74, 5.68, 8.22], [2.58, 9.45, 8.24], [0.15, 7.53, 8.35], [0.14, 3.81, 8.37], [-0.11, 1.88, 8.27], [-1.43, 3.82, 9.45], [-4.1, 7.45, 9.77], [-1.38, 7.52, 9.53], [1.17, 11.43, 9.84], [2.63, 9.45, 10.84], [-0.02, 1.88, 10.97], [-0.06, 5.69, 11.0], [-2.67, 3.77, 10.97], [-2.69, 7.56, 10.97], [-2.63, 5.67, 11.09], [1.31, 7.65, 12.32], [-1.25, 3.67, 12.21], [1.42, 11.25, 12.43], [3.98, 7.66, 12.32], [-0.02, 5.67, 13.49], [-2.68, 5.67, 13.65], [2.64, 9.45, 13.65], [-0.02, 7.56, 13.65], [-0.01, 3.78, 13.65], [-0.01, 1.89, 13.8], [-1.42, 3.89, 14.91], [-3.95, 7.45, 14.91], [-1.28, 7.45, 15.06], [1.23, 11.44, 15.06], [2.64, 9.45, 16.17], [-0.01, 1.89, 16.32], [-0.02, 5.67, 16.32], [2.64, 11.34, 16.32], [-2.69, 7.56, 16.32], [-2.68, 5.67, 16.47], [1.24, 7.66, 17.58], [-1.27, 3.67, 17.58], [1.38, 11.23, 17.73], [3.91, 7.66, 17.73], [-0.02, 5.67, 18.84], [-2.68, 5.67, 18.99], [2.64, 9.45, 18.99], [-0.02, 7.56, 18.99], [-0.01, 3.78, 18.99], [-0.01, 1.89, 19.15], [-1.41, 3.86, 20.27], [-3.92, 7.51, 20.23], [-1.26, 7.47, 20.44], [1.24, 11.39, 20.37], [2.71, 9.43, 21.61], [-0.01, 1.9, 21.65], [-0.05, 5.66, 21.67], [-2.68, 3.81, 21.68], [-2.7, 7.53, 21.7], [-2.73, 5.67, 21.71], [1.18, 7.61, 22.84], [-1.31, 3.78, 22.97], [1.35, 11.22, 22.99], [3.86, 7.49, 23.17], [-0.01, 5.66, 24.28], [-2.7, 5.75, 24.66], [2.66, 9.46, 24.31], [0.01, 7.54, 24.28], [-0.04, 3.77, 24.32], [-0.14, 9.4, 24.25], [-3.84, 7.85, 25.47], [1.3, 11.11, 25.6], [-1.01, 1.85, 43.14], [-2.38, 11.77, 42.95], [-0.93, 13.4, 43.08], [-1.64, 5.6, 42.91], [3.04, 7.66, 42.78], [-2.32, 7.64, 42.74], [-3.19, 9.69, 42.86], [1.56, 9.32, 42.57], [-2.29, 3.52, 42.6], [1.65, 5.78, 42.53], [0.39, 1.77, 41.44], [-0.86, 7.87, 41.22], [-1.3, 11.34, 41.16], [-3.72, 7.35, 41.16], [-0.01, 13.3, 41.07], [-0.06, 5.73, 41.13], [1.58, 11.72, 40.92], [4.1, 7.72, 40.88], [-0.84, 3.6, 40.91], [0.35, 9.77, 40.82], [1.58, 5.64, 39.51], [-2.35, 7.9, 39.38], [-3.85, 9.7, 39.44], [1.95, 9.36, 39.26], [-2.34, 3.86, 39.18], [-2.38, 11.42, 39.17], [-1.32, 5.9, 39.1], [-0.9, 13.14, 38.97], [2.97, 7.37, 38.97], [-0.98, 9.6, 38.86], [0.33, 5.47, 37.54], [1.42, 11.67, 37.5], [-3.47, 7.56, 37.49], [-0.96, 3.53, 37.37], [0.65, 1.97, 37.32], [0.68, 9.53, 37.33], [4.37, 7.97, 37.27], [1.9, 3.92, 37.15], [1.44, 7.38, 37.16], [0.29, 13.57, 37.11], [-0.97, 9.41, 35.86], [-2.39, 4.13, 35.76], [-0.91, 5.92, 35.78], [-1.35, 13.14, 35.64], [-2.36, 7.63, 35.54], [2.98, 7.63, 35.54], [1.95, 9.68, 35.45], [-3.81, 9.34, 35.31], [-2.32, 11.13, 35.33], [-3.74, 5.85, 35.23], [0.31, 9.25, 33.98], [4.52, 7.87, 33.93], [-1.25, 3.77, 33.93], [1.59, 7.29, 33.81], [0.0, 5.73, 33.77], [-0.08, 13.29, 33.76], [1.61, 4.17, 33.72], [-1.24, 7.7, 33.6], [-0.82, 11.15, 33.59], [0.31, 2.23, 33.55], [-3.74, 5.62, 32.3], [3.01, 7.9, 32.2], [1.54, 9.69, 32.22], [-3.39, 9.35, 32.09], [-2.37, 11.41, 31.98], [-2.35, 3.85, 31.98], [4.01, 5.9, 31.88], [-0.92, 5.56, 31.75], [-2.39, 7.36, 31.77], [-0.96, 2.07, 31.67], [0.3, 12.99, 30.36], [1.49, 3.99, 30.26], [1.96, 7.59, 30.21], [-0.97, 11.05, 30.42], [0.65, 9.56, 30.02], [0.65, 1.9, 30.11], [-0.96, 7.88, 29.89], [1.95, 11.47, 29.93], [-3.87, 7.36, 29.94], [0.4, 5.98, 29.96], [-0.9, 1.95, 28.42], [-2.33, 11.5, 28.61], [-0.95, 13.52, 28.63], [-1.02, 5.42, 28.39], [3.02, 7.59, 28.11], [-2.42, 7.37, 28.2], [-3.3, 9.5, 28.08], [1.67, 9.29, 27.96], [-2.5, 3.72, 27.88], [1.77, 5.74, 28.0], [0.34, 1.9, 26.64], [-1.13, 7.5, 26.12], [-1.38, 11.39, 25.47], [-3.36, 5.67, 27.16], [-0.08, 12.89, 26.72], [0.18, 5.62, 26.6], [-0.33, 10.99, 27.93], [4.27, 7.48, 26.02], [-1.28, 3.8, 25.82], [0.06, 9.46, 26.55]], "relaxed_positions_A": [[-3.7, 7.58, 7.26], [1.63, 3.77, 7.3], [-0.2, 13.24, 8.1], [2.6, 5.68, 8.22], [-2.76, 9.45, 8.24], [-5.19, 7.53, 8.35], [0.12, 11.37, 8.37], [-0.13, 9.44, 8.27], [-1.45, 11.38, 9.45], [1.24, 7.45, 9.77], [3.96, 7.52, 9.53], [1.19, 3.87, 9.84], [-2.71, 9.45, 10.84], [-0.04, 9.44, 10.97], [-0.08, 13.25, 11.0], [-2.69, 11.33, 10.97], [2.64, 7.56, 10.97], [2.71, 5.67, 11.09], [-4.03, 7.65, 12.32], [-1.27, 11.23, 12.21], [1.44, 3.69, 12.43], [-1.36, 7.66, 12.32], [-0.04, 13.23, 13.49], [2.65, 5.67, 13.65], [-2.7, 9.45, 13.65], [5.32, 7.56, 13.65], [-0.03, 11.34, 13.65], [-0.03, 9.45, 13.8], [-1.44, 11.44, 14.91], [1.39, 7.45, 14.91], [4.06, 7.45, 15.06], [1.25, 3.89, 15.06], [-2.7, 9.45, 16.17], [-0.03, 9.45, 16.32], [-0.04, 13.23, 16.32], [2.66, 3.78, 16.32], [2.65, 7.56, 16.32], [2.65, 5.67, 16.47], [-4.1, 7.66, 17.58], [-1.29, 11.23, 17.58], [1.4, 3.67, 17.73], [-1.43, 7.66, 17.73], [-0.04, 13.23, 18.84], [2.65, 5.67, 18.99], [-2.7, 9.45, 18.99], [5.32, 7.56, 18.99], [-0.03, 11.34, 18.99], [-0.03, 9.45, 19.15], [-1.46, 11.43, 20.23], [1.43, 7.5, 20.22], [4.09, 7.45, 20.45], [1.25, 3.84, 20.41], [-2.62, 9.45, 21.63], [-0.01, 9.46, 21.63], [0.01, 13.24, 21.68], [2.67, 3.81, 21.65], [2.64, 7.53, 21.68], [2.59, 5.67, 21.77], [-4.18, 7.66, 22.88], [-1.25, 11.39, 22.86], [1.4, 3.7, 23.08], [-1.52, 7.51, 23.22], [0.15, 13.23, 24.38], [2.69, 5.65, 24.36], [-2.66, 9.52, 24.29], [-5.33, 7.57, 24.41], [0.0, 11.3, 24.25], [-0.16, 1.9, 24.37], [1.44, 7.57, 25.51], [1.23, 3.75, 25.74], [1.64, 7.58, 7.26], [1.61, 11.33, 7.3], [-0.18, 5.68, 8.1], [-2.74, 5.68, 8.22], [2.58, 9.45, 8.24], [0.15, 7.53, 8.35], [0.14, 3.81, 8.37], [-0.11, 1.88, 8.27], [-1.43, 3.82, 9.45], [-4.1, 7.45, 9.77], [-1.38, 7.52, 9.53], [1.17, 11.43, 9.84], [2.63, 9.45, 10.84], [-0.02, 1.88, 10.97], [-0.06, 5.69, 11.0], [-2.67, 3.77, 10.97], [-2.69, 7.56, 10.97], [-2.63, 5.67, 11.09], [1.31, 7.65, 12.32], [-1.25, 3.67, 12.21], [1.42, 11.25, 12.43], [3.98, 7.66, 12.32], [-0.02, 5.67, 13.49], [-2.68, 5.67, 13.65], [2.64, 9.45, 13.65], [-0.02, 7.56, 13.65], [-0.01, 3.78, 13.65], [-0.01, 1.89, 13.8], [-1.42, 3.89, 14.91], [-3.95, 7.45, 14.91], [-1.28, 7.45, 15.06], [1.23, 11.44, 15.06], [2.64, 9.45, 16.17], [-0.01, 1.89, 16.32], [-0.02, 5.67, 16.32], [2.64, 11.34, 16.32], [-2.69, 7.56, 16.32], [-2.68, 5.67, 16.47], [1.24, 7.66, 17.58], [-1.27, 3.67, 17.58], [1.38, 11.23, 17.73], [3.91, 7.66, 17.73], [-0.02, 5.67, 18.84], [-2.68, 5.67, 18.99], [2.64, 9.45, 18.99], [-0.02, 7.56, 18.99], [-0.01, 3.78, 18.99], [-0.01, 1.89, 19.15], [-1.42, 3.88, 20.27], [-3.92, 7.5, 20.24], [-1.25, 7.46, 20.46], [1.24, 11.39, 20.4], [2.72, 9.43, 21.62], [-0.0, 1.89, 21.67], [-0.04, 5.66, 21.69], [-2.68, 3.8, 21.69], [-2.7, 7.53, 21.72], [-2.75, 5.67, 21.76], [1.17, 7.63, 22.85], [-1.29, 3.78, 22.97], [1.37, 11.21, 23.03], [3.86, 7.49, 23.19], [0.02, 5.67, 24.3], [-2.7, 5.71, 24.64], [2.67, 9.45, 24.34], [0.01, 7.55, 24.3], [-0.03, 3.76, 24.34], [-0.16, 9.4, 24.3], [-3.83, 7.86, 25.53], [1.27, 11.09, 25.65], [-1.03, 1.84, 42.91], [-2.4, 11.77, 42.72], [-0.95, 13.39, 42.85], [-1.65, 5.6, 42.68], [3.03, 7.66, 42.55], [-2.34, 7.63, 42.51], [-3.21, 9.68, 42.63], [1.54, 9.31, 42.34], [-2.31, 3.51, 42.37], [1.63, 5.78, 42.3], [0.37, 1.76, 41.21], [-0.88, 7.87, 40.99], [-1.32, 11.34, 40.93], [-3.74, 7.35, 40.93], [-0.03, 13.29, 40.84], [-0.07, 5.72, 40.9], [1.57, 11.71, 40.69], [4.08, 7.71, 40.65], [-0.86, 3.6, 40.68], [0.33, 9.77, 40.59], [1.56, 5.64, 39.28], [-2.37, 7.9, 39.15], [-3.87, 9.69, 39.21], [1.93, 9.36, 39.03], [-2.36, 3.85, 38.95], [-2.39, 11.41, 38.94], [-1.33, 5.89, 38.87], [-0.92, 13.14, 38.74], [2.95, 7.37, 38.74], [-1.0, 9.6, 38.63], [0.31, 5.47, 37.31], [1.41, 11.66, 37.27], [-3.49, 7.55, 37.26], [-0.98, 3.52, 37.14], [0.63, 1.97, 37.09], [0.66, 9.52, 37.1], [4.35, 7.96, 37.04], [1.88, 3.92, 36.92], [1.42, 7.38, 36.93], [0.27, 13.57, 36.88], [-0.99, 9.4, 35.63], [-2.41, 4.12, 35.53], [-0.93, 5.91, 35.55], [-1.37, 13.13, 35.41], [-2.38, 7.62, 35.31], [2.96, 7.62, 35.31], [1.93, 9.67, 35.22], [-3.83, 9.34, 35.08], [-2.34, 11.12, 35.1], [-3.76, 5.84, 35.0], [0.3, 9.24, 33.75], [4.5, 7.87, 33.7], [-1.27, 3.77, 33.7], [1.57, 7.28, 33.58], [-0.02, 5.72, 33.54], [-0.09, 13.28, 33.53], [1.59, 4.17, 33.49], [-1.26, 7.69, 33.37], [-0.84, 11.14, 33.36], [0.3, 2.22, 33.32], [-3.76, 5.62, 32.07], [2.99, 7.89, 31.97], [1.52, 9.69, 31.99], [-3.41, 9.35, 31.86], [-2.39, 11.4, 31.75], [-2.37, 3.84, 31.76], [3.99, 5.89, 31.65], [-0.93, 5.56, 31.52], [-2.4, 7.35, 31.54], [-0.98, 2.07, 31.44], [0.28, 12.96, 30.2], [1.48, 4.0, 30.1], [1.92, 7.58, 30.07], [-0.98, 11.03, 30.27], [0.63, 9.57, 29.89], [0.67, 1.89, 29.97], [-0.98, 7.87, 29.75], [1.91, 11.46, 29.79], [-3.9, 7.34, 29.8], [0.39, 5.98, 29.83], [-0.9, 1.93, 28.33], [-2.35, 11.5, 28.48], [-1.01, 13.48, 28.53], [-1.04, 5.39, 28.32], [3.01, 7.58, 28.03], [-2.45, 7.35, 28.1], [-3.31, 9.5, 28.03], [1.69, 9.29, 27.9], [-2.5, 3.71, 27.81], [1.75, 5.76, 27.91], [0.36, 1.88, 26.63], [-1.1, 7.49, 26.14], [-1.41, 11.43, 25.48], [-3.39, 5.64, 27.16], [-0.07, 12.85, 26.71], [0.16, 5.61, 26.58], [-0.36, 10.97, 27.87], [4.26, 7.44, 26.02], [-1.32, 3.84, 25.8], [0.09, 9.45, 26.55]], "largest_force_eV_per_A": 0.068}, "notes_on_the_results": {"warnings": ["LaAlO₃'s bare levels, and so the dipole, are those of its partly filled plane, and may be far from a real surface's. So may the line-up, where the crystals hardly bond.", "In the slab of Tm₂O₃, the elements' potentials have shifted from the bulk's by amounts that differ by 0.31 eV, and their mean places its edges.", "The joined cell has rearranged, moving an atom of O in Tm₂O₃ by 2.6 Å, and another search could end elsewhere."]}, "run_times": ["structure search with the learned potential PET-MAD and D3 (240 atoms): 1,377 s on 16 vCPUs (AMD EPYC).", "r²SCAN+rVV10 potentials and edges of a bulk crystal in our DFT code, 2 runs (10 to 40 atoms): 9 to 13 s each on 16 vCPUs (AMD EPYC, Intel Xeon).", "HSE06 band edges of a bulk crystal in our DFT code (10 atoms): 6 s on 16 vCPUs (AMD EPYC).", "HSE06 band edges of a bulk crystal in our DFT code (40 atoms): 82 s on 60 vCPUs (AMD EPYC).", "r²SCAN+rVV10 relaxation of a slab in our DFT code, 7 runs (100 to 240 atoms): 97 to 1,114 s each on 16 vCPUs (AMD EPYC, Intel Xeon).", "r²SCAN+rVV10 single point of a slab in our DFT code, 3 runs (240 atoms): 225 to 397 s each on 60 vCPUs (AMD EPYC, Intel Xeon).", "r²SCAN+rVV10 single point of a slab in our DFT code, 4 runs (100 to 140 atoms): 81 to 252 s each on 16 vCPUs (AMD EPYC, Intel Xeon)."]}